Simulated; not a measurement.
{"property": "local vibrational modes of a defect", "host": "4H-SiC", "formula": "SiC", "defect": "Cl on a site of C paired with Mg on a site of Si", "symbol": "Cl_C–Mg_Si", "charge": "+1", "space_group_of_the_host": "P6_3mc", "series": ["Local modes of Mg on a site of Si paired with another defect, in 4H-SiC", "Local modes of Cl_C–Mg_Si in 4H-SiC, by charge", "Local modes of Cl_C–Mg_Si(+1) across hosts"], "method": "Every value is calculated by DFT, and not measured, in the plane-wave PAW program VASP 6.6.1, and is in the meta-GGA r²SCAN unless it's under another method's name. The cell has 96 sites, on the lattice of r²SCAN in our DFT code, with one mean-value k-point, a cutoff of 500 eV and the PAW files C_GW_new, Cl_GW, Mg and Si. Its charge has a uniform background, and its forces no correction for that. Each run began with a rough one in PBEsol, from neutral atoms, whose mismatch in charge can set off a BRMIX warning there. The form and spin that it starts from were the lowest at this charge in HSE06, in a search of many sites, shapes and spins in our DFT code, on an earlier build, in which this charge is stable for some Fermi levels. That leaves out states whose carrier spreads into the host's bands. Such a search misses a lower form in about 4% of cases. r²SCAN relaxed that start, and moved the light atom (Mg#1) by ±0.02 Å along three axes. The other force constants began as the perfect supercell's in r²SCAN, with guessed springs for new bonds. Those that a local mode needs were then calculated, by further moves along it, until at least 95% of it lay along calculated moves. That analysis is by our own code. To compare methods, the screened hybrid HSE06 and the GGAs PBEsol and RPBE were each set to relax the defect in that cell, and to move it there along the highest of those modes, up to three (only the highest of a degenerate set), allowing for a small change in their shape. All keep that one lattice. Each method's own would change its values. There is no dispersion term, spin–orbit coupling, temperature or zero-point expansion of the lattice.", "lab_check": "For modes of heavier atoms, r²SCAN passed a check against 45 measured lines in semiconductors, with none in an oxide. It found no mode for one. Its harmonic values of the rest were 2.0% off on average and 9% at worst, and its changes between defects in one host were 8% off, with the right sign in 269 of the 270 that were over 3%. HSE06 was about 2% off, and PBEsol and RPBE 3 to 4% too low. Over both H and heavier atoms, 45 isotope shifts were 4.6% off. Most of the measured lines were read in abstracts, reviews and tables, and no mode in a gap of the host's bands was among them.", "known_error": "In 95 defects in oxides, nitrides and other crystals with wide gaps, a cell of about twice this size changed local modes by 0.5% on average and 2.6% at most, but for one that relaxed otherwise. A 2×2×2 k-mesh changed those of about 120 defects by 0.2% on average and 3% at most. Harder PAW files at 950 eV changed 115 defects' modes by 0.5% on average and 7% at most. Moving every atom changed three defects' by at most 0.2%. A mode near a band's edge can count as local in one cell and not in another, and one can be missed if it's weakly localised, above all in a gap, or if it lies mostly on a displaced neighbour. Under 1,000 cm⁻¹ HSE06's values, which come from its forces, are now and then rough. ", "definitions": "A local mode here lies outside the perfect crystal's phonon bands (over 1% above their top, or in a gap and 2.5% clear of them), and has at least 30% of its kinetic energy on the light atoms and their neighbours. The defect's other atoms may have modes of their own, which are given apart, and only where they were calculated and lie over 2% above the bands. The point group is that of the atoms within about 3 Å of the defect, to 0.05 Å. Modes that it makes degenerate are given as one, at their mean, since the cell's shape and its k-points can split them, and can lower the point group too. Wavenumbers are harmonic unless they're called anharmonic, and are for each element's commonest isotope. Whether a mode shows in infrared absorption or Raman scattering isn't calculated. A light atom's force constants and own wavenumbers are with every other atom held, along its three principal axes, and aren't lines of a spectrum. Its quartiles are those of the wavenumbers among which its kinetic energy along that axis is shared once all atoms move. Inside the host's bands these are rough, since they rest mostly on the perfect crystal's force constants, and are no sharp lines. A small v is a vacancy.", "notes": ["In the search r²SCAN preferred a somewhat different structure, so in r²SCAN this one may be metastable."], "structure_in_r²SCAN": {"shape": "One Cl lies on a 4-fold site of C, with 3 Si at 2.24 to 2.30 Å and 1 Mg at 2.32 Å. One Mg lies 0.38 Å from a 4-fold site of Si, with 3 C at 2.01 Å and 1 Cl at 2.32 Å. Those two atoms are 2.32 Å apart.", "point_group": "Cs", "atoms_Å": {"Mg#1": "0.000 0.000 0.000", "C#2": "0.001 -0.374 1.977", "C#3": "-1.720 0.623 -0.837", "C#4": "1.720 0.623 -0.838", "Cl#5": "-0.002 -2.171 -0.819"}, "largest_force_left_eV/Å": 0.009}, "electrons_in_r²SCAN": {"net_spin_μB": 0, "least_gap_within_one_spin_at_the_k_point_eV": 2.33, "energies_of_other_net_spins_above_it_unrelaxed_eV": {"2 μB": 2.36}}, "top_of_the_host's_phonon_bands_in_r²SCAN": "956 cm⁻¹, from the force constants of a perfect cell of 160 sites. Those lack the long-range field of the longest longitudinal optical waves, which may lie higher, or in a gap. Without that field a gap among the optical bands can also close, and a mode in it then isn't listed.", "local_modes": [{"r²SCAN_wavenumber_cm⁻¹": 969, "degeneracy": 1, "lies": "1% above the host's phonon bands, but so near them that the longest longitudinal optical waves, which the cell lacks, may reach it", "motion": "It's mostly a motion of other atoms, with under a tenth of its kinetic energy on Mg#1.", "shares_of_its_kinetic_energy": {"C#4": 0.23, "C#3": 0.23}, "moves_for_a_longest_of_1": {"C#2": "0.01 -0.28 0.04", "C#3": "-0.64 -0.50 0.57", "C#4": "0.63 -0.48 0.62"}, "changes_of_bonds_with_those_moves": {"Mg#1–C#3": 0.14, "Mg#1–C#2": 0.12, "Mg#1–C#4": 0.12}, "by_method_cm⁻¹": {"r²SCAN": 969, "HSE06": 976, "PBEsol": 953, "RPBE": 959}, "methods'_range_as_%_of_their_mean": 2.4}], "light_atoms_in_r²SCAN": [{"atom": "Mg#1", "neighbours_Å": {"C#3": 2.011, "C#2": 2.012, "C#4": 2.012, "Cl#5": 2.32}, "principal_axes": [{"axis": "-1.00 0.01 -0.03", "force_constant_eV/Å²": 19.3, "own_wavenumber_cm⁻¹": 468, "quartiles_cm⁻¹": [280, 350, 520]}, {"axis": "0.03 0.34 -0.94", "force_constant_eV/Å²": 18.6, "own_wavenumber_cm⁻¹": 459, "quartiles_cm⁻¹": [230, 350, 520]}, {"axis": "0.00 0.94 0.34", "force_constant_eV/Å²": 9.98, "own_wavenumber_cm⁻¹": 336, "quartiles_cm⁻¹": [160, 360, 400]}]}], "bonds_by_method_Å": {"mean from Mg#1 to C#3, C#2 and C#4": {"r²SCAN": 2.012, "HSE06": 2.014, "PBEsol": 2.015, "RPBE": 2.014}}, "host_crystal": {"primitive_cell_Å": ["3.0779 0.0000 0.0000", "-1.5390 2.6655 0.0000", "0.0000 0.0000 10.0772"], "supercell_matrices": {"96 sites": [[4, 2, 0], [-2, 2, 0], [1, 2, 1]]}}, "run_times": ["r²SCAN relaxation, force constants and local modes, in VASP, in the small cell (96 atoms): 5,749 s on 16 vCPUs (Intel Xeon).", "HSE06 relaxation and displacements, in VASP, in the small cell (96 atoms): 628 s on 32 vCPUs (Intel Xeon).", "PBEsol relaxation and displacements, in VASP, in the small cell (96 atoms): 189 s on 16 vCPUs (AMD EPYC).", "RPBE relaxation and displacements, in VASP, in the small cell (96 atoms): 292 s on 16 vCPUs (AMD EPYC).", "r²SCAN single point at another spin, in VASP, in the small cell (96 atoms): 185 s on 16 vCPUs (AMD EPYC)."]}